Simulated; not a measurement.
{"series": "Ordered monolayers: R–NH₂ → RNH₂*; bare Al(111); 3.63 molecules per nm²", "what_changes": "the tail", "about": "These values are gathered from the members' own records, and the series may have further members that aren't given here. A pair of members is compared in the methods that have both. The methods disagree on it if two put it in opposite orders, each by more than any stated margin, and it's otherwise too close to tell if one is within that margin. Signs are counted likewise. A percentage is null where the mean size is within the margin. Agreement between methods doesn't show that they're right.", "quantities": [{"quantity": "the energy of the equation, per molecule, in eV", "methods_and_checks": ["Plane-wave PAW DFT in VASP 6.6.1, at 0 K with no vibrations. rev-vdW-DF2 relaxed the structures, and r²SCAN+rVV10, optB88-vdW and BEEF-vdW are single points on those. This slab is thin: in single points with six more planes, three layers bound 0.05 to 0.14 eV (3 to 4%) more weakly, and their changes of work function were up to 0.1 eV (8%) more negative. These calculations missed our marks against measured monolayers, as their changes of work function are off by 69 to 87%, mostly too negative, and their energies are unchecked. A second, harder search of 55 random layers found a packing over 0.1 eV lower for 3 of them, by up to 0.3 eV (16%). It moved their changes of work function, which depend strongly on the packing, by about 0.14 eV (12%) on average, and by up to 1.6 eV."], "members": [{"member": "R = butyl", "rev-vdW-DF2": -0.99, "r²SCAN+rVV10": -0.99, "optB88-vdW": -1.11, "BEEF-vdW": -0.7}, {"member": "R = phenyl", "rev-vdW-DF2": -0.83, "r²SCAN+rVV10": -0.84, "optB88-vdW": -0.95, "BEEF-vdW": -0.49}, {"member": "R = octyl", "rev-vdW-DF2": -1.32, "r²SCAN+rVV10": -1.3, "optB88-vdW": -1.58, "BEEF-vdW": -0.99}, {"member": "R = 1H,1H,2H,2H-perfluorodecyl", "rev-vdW-DF2": -1.4, "r²SCAN+rVV10": -1.61, "optB88-vdW": -1.9, "BEEF-vdW": -1.39}, {"member": "R = dodecyl", "rev-vdW-DF2": -1.68, "r²SCAN+rVV10": -1.66, "optB88-vdW": -2.06, "BEEF-vdW": -1.31}, {"member": "R = octadecyl", "rev-vdW-DF2": -2.19, "r²SCAN+rVV10": -2.17, "optB88-vdW": -2.78, "BEEF-vdW": -1.77}], "agreement": {"margin": 0.1, "all methods": {"on_each_member's_sign": {"agree": 6, "disagree": 0}, "on_each_pair's_order": {"agree": 13, "disagree": 0, "too_close_to_tell": 2}}, "r²SCAN+rVV10 against rev-vdW-DF2": {"on_each_member's_sign": {"agree": 6, "disagree": 0}, "on_each_pair's_order": {"agree": 13, "disagree": 0, "too_close_to_tell": 2}, "mean_difference": -0.0267, "mean_absolute_difference_as_percent_of_the_mean_size": 3.3, "mean_absolute_difference_in_changes_between_members_as_percent_of_their_mean_size": 14.1}, "optB88-vdW against rev-vdW-DF2": {"on_each_member's_sign": {"agree": 6, "disagree": 0}, "on_each_pair's_order": {"agree": 14, "disagree": 0, "too_close_to_tell": 1}, "mean_difference": -0.328, "mean_absolute_difference_as_percent_of_the_mean_size": 23.4, "mean_absolute_difference_in_changes_between_members_as_percent_of_their_mean_size": 40.3}, "BEEF-vdW against rev-vdW-DF2": {"on_each_member's_sign": {"agree": 6, "disagree": 0}, "on_each_pair's_order": {"agree": 13, "disagree": 0, "too_close_to_tell": 2}, "mean_difference": 0.293, "mean_absolute_difference_as_percent_of_the_mean_size": 20.9, "mean_absolute_difference_in_changes_between_members_as_percent_of_their_mean_size": 25.7}}}, {"quantity": "the change of work function, in eV", "methods_and_checks": ["Plane-wave PAW DFT in VASP 6.6.1, at 0 K with no vibrations. rev-vdW-DF2 relaxed the structures, and r²SCAN+rVV10, optB88-vdW and BEEF-vdW are single points on those. This slab is thin: in single points with six more planes, three layers bound 0.05 to 0.14 eV (3 to 4%) more weakly, and their changes of work function were up to 0.1 eV (8%) more negative. These calculations missed our marks against measured monolayers, as their changes of work function are off by 69 to 87%, mostly too negative, and their energies are unchecked. A second, harder search of 55 random layers found a packing over 0.1 eV lower for 3 of them, by up to 0.3 eV (16%). It moved their changes of work function, which depend strongly on the packing, by about 0.14 eV (12%) on average, and by up to 1.6 eV."], "members": [{"member": "R = butyl", "rev-vdW-DF2": -2.38, "r²SCAN+rVV10": -2.53, "optB88-vdW": -2.38, "BEEF-vdW": -2.4}, {"member": "R = phenyl", "rev-vdW-DF2": -1.78, "r²SCAN+rVV10": -1.92, "optB88-vdW": -1.77, "BEEF-vdW": -1.78}, {"member": "R = octyl", "rev-vdW-DF2": -2.4, "r²SCAN+rVV10": -2.53, "optB88-vdW": -2.39, "BEEF-vdW": -2.44}, {"member": "R = 1H,1H,2H,2H-perfluorodecyl", "rev-vdW-DF2": -1.26, "r²SCAN+rVV10": -1.48, "optB88-vdW": -1.23, "BEEF-vdW": -1.24}, {"member": "R = dodecyl", "rev-vdW-DF2": -2.37, "r²SCAN+rVV10": -2.52, "optB88-vdW": -2.37, "BEEF-vdW": -2.41}, {"member": "R = octadecyl", "rev-vdW-DF2": -2.37, "r²SCAN+rVV10": -2.5, "optB88-vdW": -2.37, "BEEF-vdW": -2.41}], "agreement": {"margin": 0.3, "all methods": {"on_each_member's_sign": {"agree": 6, "disagree": 0}, "on_each_pair's_order": {"agree": 9, "disagree": 0, "too_close_to_tell": 6}}, "r²SCAN+rVV10 against rev-vdW-DF2": {"on_each_member's_sign": {"agree": 6, "disagree": 0}, "on_each_pair's_order": {"agree": 9, "disagree": 0, "too_close_to_tell": 6}, "mean_difference": -0.153, "mean_absolute_difference_as_percent_of_the_mean_size": 7.3, "mean_absolute_difference_in_changes_between_members_as_percent_of_their_mean_size": 6.9}, "optB88-vdW against rev-vdW-DF2": {"on_each_member's_sign": {"agree": 6, "disagree": 0}, "on_each_pair's_order": {"agree": 9, "disagree": 0, "too_close_to_tell": 6}, "mean_difference": 0.00833, "mean_absolute_difference_as_percent_of_the_mean_size": 0.4, "mean_absolute_difference_in_changes_between_members_as_percent_of_their_mean_size": 2.5}, "BEEF-vdW against rev-vdW-DF2": {"on_each_member's_sign": {"agree": 6, "disagree": 0}, "on_each_pair's_order": {"agree": 9, "disagree": 0, "too_close_to_tell": 6}, "mean_difference": -0.02, "mean_absolute_difference_as_percent_of_the_mean_size": 1.3, "mean_absolute_difference_in_changes_between_members_as_percent_of_their_mean_size": 5.9}}}]}